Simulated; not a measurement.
{"material": "Fm-3m CrN(100) on P6₃mc InN(11-20)", "family": "junctions of semiconductors and insulators", "design": {"substrate": "InN", "film": "CrN", "fit": 1}, "method": "One abrupt interface between two stoichiometric slabs in vacuum, at 0 K, with the film strained to the substrate. Indices are on the axes of each space group's standard setting. Each crystal was relaxed beforehand in r²SCAN+rVV10 in VASP. The learned potential PET-MAD ranked its faces and endings, and with D3 chose the arrangement, and but for magnetic metals and some other magnets set the film's thinning and inner displacements and each slab's far face, which DFT holds as they are. r²SCAN+rVV10 in our DFT code (PAW, 480 eV, dipole correction) relaxed up to 6 Å on each side of the interface, and the same atoms of each slab alone, for up to three pairs of endings. The values are those of the pair with the highest work of separation less the cost of its two cuts, which is the potential's less what the bare slabs gain in DFT. Band edges are those of the unstrained bulk crystals in HSE06, plus any spin–orbit shift from r²SCAN in VASP, lined up by the atoms' potentials in each slab's middle, and followed to the interface along any field there.", "check_against_measurements": {"summary": "The valence offsets were compared with published measurements on 103 pairs, whatever face was measured, and the conduction offsets on 40, many of them derived from measured gaps. They were 0.91 and 0.93 eV off (root mean square). Half of the valence offsets were within 0.38 eV, but 19 missed by over 1 eV, and the worst by 3.9 eV. Sorted afterwards, those with a face that is said to be made neutral by a partly filled plane, or with a warning of a field, did no better than predicting no change, and those with a gap of over 6 eV were about 1.2 eV off. The work and the dipole are unchecked. About a fifth of the library was added after this comparison: most of its magnets, ordered alloys and semimetals, every crystal of over 24 atoms, and those with Pr, Nd or a noble gas.", "properties": {"valence offset": {"bar": "missed, with a mean error in a change of 0.92 eV, against a bar of 0.35 and 1.76 for predicting no change", "least_change_taken_as_resolved": "0.95 eV"}, "conduction offset": {"bar": "missed, with a mean error in a change of 0.70 eV, against a bar of 0.35 and 1.42 for predicting no change", "least_change_taken_as_resolved": "0.95 eV"}}}, "known_limit": "Our DFT code often warns that a k-mesh, which is shifted off Γ, lacks the crystal's symmetry. For 107 bulk crystals with that warning, the HSE06 gaps were within 0.1 eV of VASP's. Its effect on the slabs is untested.", "warnings": ["Real CrN has another antiferromagnetic order than this one.", "HSE06 can miss a magnet's gap by over 1 eV. It makes those of iron(III)'s and chromium(III)'s oxides too wide, and those of manganese(II)'s compounds too narrow.", "Nothing tests how far the two crystals would react in time, or whether this interface could be grown. Other faces, endings or oxygen contents can give very different values."], "caution": "Some of these results are doubtful; see the notes after them.", "substrate": {"formula": "InN", "space_group": "P6_3mc", "lattice_lengths_A": [3.54, 3.54, 5.723], "face": "(11-20)", "cells_in_the_ending": 1, "outer_planes_before_relaxing": "In₂N₂, In₂N₂ at 1.8 Å", "on_the_relaxed_bare_face": "each element's outermost atom lies at a depth of 0.0 Å for N and 0.2 Å for In", "hse06_gap_eV": 0.68, "r2scan_rvv10_gap_without_spin_orbit_coupling_eV": 0.04, "spin_orbit_coupling_included": true, "bare_ionisation_energy_eV": 5.96, "bare_electron_affinity_eV": 5.27}, "film": {"formula": "CrN", "space_group": "Fm-3m", "lattice_lengths_A": [4.15, 4.15, 4.15], "face": "(100)", "cells_in_the_ending": 1, "outer_planes_before_relaxing": "Cr₂N₂, Cr₂N₂ at 2.1 Å", "on_the_relaxed_bare_face": "each element's outermost atom lies at a depth of 0.0 Å for N and 0.0 Å for Cr", "space_group_note": "The group is that without the spins. The cell was relaxed in a magnetic order of lower symmetry.", "note": "The lattice lengths are the unstrained crystal's, and the bare levels the strained film's.", "hse06_gap_eV": 1.62, "r2scan_rvv10_gap_without_spin_orbit_coupling_eV": 0.29, "spin_orbit_coupling_included": false, "bare_ionisation_energy_eV": 4.97, "bare_electron_affinity_eV": 3.35}, "fit": "2 cells of CrN(100) on 1 of InN(11-20), with [01-1] along [0001], in 35.1 Å² and 140 atoms; the film is strained by +2.7% and −0.7% in the plane and −1.1% along its normal", "values": {"valence_offset_eV": 0.49, "conduction_offset_eV": 1.43, "work_of_separation_J_per_m2": 1.66, "shortest_distance_across_A": 2.08, "interface_dipole_eV": -0.49, "alignment": "staggered (type II), with the lower conduction edge in InN and the higher valence edge in CrN"}, "standard_errors": {"valence_offset_eV": 0.2, "conduction_offset_eV": 0.2, "interface_dipole_eV": 0.2}, "definitions": {"valence_offset_eV": "The film's valence edge less the substrate's.", "conduction_offset_eV": "The film's conduction edge less the substrate's.", "work_of_separation_J_per_m2": "The energy to part the interface into two relaxed slabs, with the film still strained.", "shortest_distance_across_A": "The shortest distance between an atom of the substrate and one of the film.", "interface_dipole_eV": "How far joining raises the film's levels against the substrate's, from where a common vacuum level puts them.", "standard_errors": "Rough allowances for tied endings, a field in a slab, charge in r²SCAN's bands or a semimetal's gap on the k-mesh. They aren't statistical, and leave out the method's own error."}, "search": ["the learned potential PET-MAD, with D3's dispersion, relaxed 32 placings, and has a work of separation of 1.16 J/m² for this one", "InN ends, before relaxing and in one cell of its face, in In₂N₂, In₂N₂ at 1.8 Å", "CrN ends, before relaxing and in one cell of its face, in Cr₂N₂, Cr₂N₂ at 2.1 Å", "the potential has no spin, and was given Al in place of Cr", "in the search, magnetic CrN kept its bulk's structure throughout"], "other_endings": [], "bonding": "shortest distance across 2.08 Å (Cr–N, the film's atom first); contacts within 1.17 times their covalent radii and 0.7 Å of both atoms' shortest: Cr–N 5.7 per nm² at 2.08 Å, Cr–In 5.7 per nm² at 2.78 Å", "magnetism": ["bulk CrN is antiferromagnetic, with 2.8 µB on Cr, which came lowest from 3 collinear starts in VASP's r²SCAN before it was relaxed, by 23 meV for each magnetic atom; longer and non-collinear orders weren't tried, and the real crystal's may differ", "in our DFT code's spheres, which differ from VASP's, its magnetic atoms nearest the interface have 2.1 to 2.4 µB on Cr, against 2.3 µB on Cr at the bare face; inside the slab they have 2.3 to 2.4 µB on Cr", "CrN's cells are counted as magnetic ones, and its slab's moments needn't cancel", "with spins started as in the bulk, the joined cell has 0.0 µB, and its parts 0.0"], "moments_of_the_structures_atoms_bohr_magnetons": [0.0, -0.0, -0.0, 0.0, -0.0, 0.0, 0.0, -0.0, -0.0, 0.0, -0.0, 0.0, -0.0, 0.0, -0.0, 0.0, 0.0, -0.0, 0.0, -0.0, 0.0, -0.0, -0.0, 0.0, 0.0, -0.0, 0.0, -0.0, -0.0, 0.0, -0.0, 0.0, 0.0, -0.0, 0.0, -0.0, -0.0, 0.0, -0.0, 0.0, 0.0, -0.0, 0.0, -0.0, 0.0, -0.0, -0.02, 0.02, 0.01, -0.01, 0.03, -0.03, 2.41, -0.0, -2.41, 0.0, 2.34, 0.04, -2.34, -0.04, 2.35, -0.0, -2.35, 0.0, 2.35, -0.0, -2.35, 0.0, 2.35, 0.0, -2.35, -0.0, 2.35, -0.0, -2.35, -0.0, 2.35, 0.0, -2.35, -0.0, 2.34, -0.0, -2.34, -0.0, 2.36, -0.0, -2.33, 0.0, 2.25, -0.03, -2.25, 0.0, 2.39, 0.03, -2.11, -0.03, 2.41, -0.0, -2.41, 0.0, 2.34, 0.04, -2.34, -0.04, 2.35, -0.0, -2.35, 0.0, 2.35, -0.0, -2.35, 0.0, 2.35, 0.0, -2.35, -0.0, 2.35, 0.0, -2.35, 0.0, 2.35, 0.0, -2.35, -0.0, 2.36, 0.0, -2.36, 0.0, 2.33, -0.01, -2.36, 0.01, 2.28, -0.0, -2.28, 0.03, 2.11, 0.05, -2.39, -0.05], "structure": {"cell_A": [[5.723, 0.0, 0.0], [0.0, 6.132, 0.0], [0.0, 0.0, 57.6]], "symbols": "In In N N In In N N In In N N In In N N In In N N In In N N In In N N In In N N In In N N In In N N In In N N In In N N In In N N Cr N Cr N Cr N Cr N Cr N Cr N Cr N Cr N Cr N Cr N Cr N Cr N Cr N Cr N Cr N Cr N Cr N Cr N Cr N Cr N Cr N Cr N Cr N Cr N Cr N Cr N Cr N Cr N Cr N Cr N Cr N Cr N Cr N Cr N Cr N Cr N Cr N Cr N Cr N Cr N Cr N Cr N Cr N Cr N", "substrate_atoms": 52, "positions_from_the_learned_potential_A": [[5.6, 3.88, 7.07], [2.74, 2.25, 7.07], [3.57, 4.13, 6.82], [0.71, 2.0, 6.82], [0.01, 0.99, 8.57], [2.87, 5.14, 8.58], [3.57, 1.03, 8.62], [0.71, 5.1, 8.62], [0.0, 4.08, 10.41], [2.87, 2.05, 10.41], [3.56, 4.1, 10.38], [0.7, 2.03, 10.38], [0.01, 1.02, 12.15], [2.87, 5.11, 12.15], [3.57, 1.02, 12.15], [0.7, 5.11, 12.15], [0.01, 4.09, 13.92], [2.87, 2.04, 13.92], [3.57, 4.09, 13.92], [0.7, 2.04, 13.92], [0.01, 1.02, 15.7], [2.87, 5.11, 15.7], [3.57, 1.02, 15.7], [0.7, 5.11, 15.7], [0.01, 4.09, 17.47], [2.87, 2.04, 17.47], [3.57, 4.09, 17.47], [0.7, 2.04, 17.47], [0.01, 1.02, 19.24], [2.87, 5.11, 19.24], [3.57, 1.02, 19.24], [0.7, 5.11, 19.24], [0.01, 4.09, 21.01], [2.87, 2.04, 21.01], [3.57, 4.09, 21.01], [0.7, 2.04, 21.01], [0.01, 1.02, 22.78], [2.87, 5.11, 22.78], [3.57, 1.02, 22.78], [0.7, 5.11, 22.78], [5.72, 4.05, 24.49], [2.86, 2.09, 24.49], [3.55, 4.13, 24.58], [0.69, 2.0, 24.58], [5.72, 0.9, 26.34], [2.86, 5.24, 26.34], [3.58, 1.13, 26.3], [0.72, 5.01, 26.3], [5.56, 3.75, 27.82], [2.7, 2.39, 27.81], [3.59, 4.28, 28.09], [0.72, 1.85, 28.09], [4.78, 4.6, 50.78], [3.35, 3.07, 50.78], [1.92, 4.6, 50.78], [0.48, 3.07, 50.78], [3.24, 3.07, 48.73], [1.81, 4.6, 48.73], [0.38, 3.07, 48.73], [4.67, 4.6, 48.73], [1.71, 4.6, 46.68], [0.28, 3.07, 46.68], [4.57, 4.6, 46.68], [3.14, 3.07, 46.68], [0.17, 3.07, 44.63], [4.47, 4.6, 44.63], [3.04, 3.07, 44.63], [1.6, 4.6, 44.63], [4.36, 4.6, 42.58], [2.93, 3.07, 42.58], [1.5, 4.6, 42.58], [0.07, 3.07, 42.58], [2.83, 3.07, 40.53], [1.4, 4.6, 40.53], [5.69, 3.07, 40.53], [4.26, 4.6, 40.53], [1.29, 4.6, 38.48], [5.59, 3.07, 38.48], [4.16, 4.6, 38.48], [2.72, 3.07, 38.48], [5.48, 3.07, 36.43], [4.05, 4.6, 36.43], [2.62, 3.07, 36.43], [1.19, 4.6, 36.43], [3.95, 4.6, 34.38], [2.52, 3.07, 34.38], [1.09, 4.6, 34.38], [5.38, 3.07, 34.38], [2.41, 3.07, 32.33], [0.98, 4.6, 32.33], [5.28, 3.07, 32.33], [3.84, 4.6, 32.33], [0.88, 1.54, 30.28], [5.17, 3.07, 30.28], [3.74, 1.54, 30.28], [2.31, 3.07, 30.28], [4.78, 1.54, 50.78], [3.35, 0.0, 50.78], [1.92, 1.54, 50.78], [0.48, 0.0, 50.78], [3.24, 0.0, 48.73], [1.81, 1.54, 48.73], [0.38, 0.0, 48.73], [4.67, 1.54, 48.73], [1.71, 1.54, 46.68], [0.28, 0.0, 46.68], [4.57, 1.54, 46.68], [3.14, 0.0, 46.68], [0.17, 0.0, 44.63], [4.47, 1.54, 44.63], [3.04, 0.0, 44.63], [1.6, 1.54, 44.63], [4.36, 1.54, 42.58], [2.93, 0.0, 42.58], [1.5, 1.54, 42.58], [0.07, 0.0, 42.58], [2.83, 0.0, 40.53], [1.4, 1.54, 40.53], [5.69, 0.0, 40.53], [4.26, 1.54, 40.53], [1.29, 1.54, 38.48], [5.59, 0.0, 38.48], [4.16, 1.54, 38.48], [2.72, 0.0, 38.48], [5.48, 0.0, 36.43], [4.05, 1.54, 36.43], [2.62, 0.0, 36.43], [1.19, 1.54, 36.43], [3.95, 1.54, 34.38], [2.52, 0.0, 34.38], [1.09, 1.54, 34.38], [5.38, 0.0, 34.38], [2.41, 0.0, 32.33], [0.98, 1.54, 32.33], [5.28, 0.0, 32.33], [3.84, 1.54, 32.33], [0.88, 4.6, 30.28], [5.17, 0.0, 30.28], [3.74, 4.6, 30.28], [2.31, 0.0, 30.28]], "relaxed_positions_A": [[5.6, 3.88, 7.07], [2.74, 2.25, 7.07], [3.57, 4.13, 6.82], [0.71, 2.0, 6.82], [0.01, 0.99, 8.57], [2.87, 5.14, 8.58], [3.57, 1.03, 8.62], [0.71, 5.1, 8.62], [0.0, 4.08, 10.41], [2.87, 2.05, 10.41], [3.56, 4.1, 10.38], [0.7, 2.03, 10.38], [0.01, 1.02, 12.15], [2.87, 5.11, 12.15], [3.57, 1.02, 12.15], [0.7, 5.11, 12.15], [0.01, 4.09, 13.92], [2.87, 2.04, 13.92], [3.57, 4.09, 13.92], [0.7, 2.04, 13.92], [0.01, 1.02, 15.7], [2.87, 5.11, 15.7], [3.57, 1.02, 15.7], [0.7, 5.11, 15.7], [0.01, 4.09, 17.47], [2.87, 2.04, 17.47], [3.57, 4.09, 17.47], [0.7, 2.04, 17.47], [0.01, 1.02, 19.24], [2.87, 5.11, 19.24], [3.57, 1.02, 19.24], [0.7, 5.11, 19.24], [0.01, 4.09, 21.01], [2.87, 2.04, 21.01], [3.57, 4.09, 21.01], [0.7, 2.04, 21.01], [0.01, 1.02, 22.78], [2.87, 5.11, 22.78], [3.57, 1.02, 22.78], [0.7, 5.11, 22.78], [5.74, 4.06, 24.52], [2.87, 2.07, 24.52], [3.57, 4.12, 24.56], [0.71, 2.02, 24.56], [5.75, 0.95, 26.34], [2.89, 5.19, 26.34], [3.61, 1.07, 26.28], [0.74, 5.06, 26.28], [5.71, 3.9, 27.92], [2.85, 2.23, 27.92], [3.64, 4.21, 28.07], [0.78, 1.93, 28.07], [4.71, 4.6, 50.8], [3.28, 3.07, 50.8], [1.85, 4.6, 50.8], [0.42, 3.07, 50.8], [3.18, 3.07, 48.75], [1.74, 4.6, 48.75], [0.31, 3.07, 48.75], [4.61, 4.6, 48.75], [1.64, 4.6, 46.7], [0.21, 3.07, 46.7], [4.5, 4.6, 46.7], [3.07, 3.07, 46.7], [0.11, 3.07, 44.65], [4.4, 4.6, 44.65], [2.97, 3.07, 44.65], [1.54, 4.6, 44.65], [4.3, 4.6, 42.6], [2.86, 3.07, 42.6], [1.43, 4.6, 42.6], [0.0, 3.07, 42.6], [2.76, 3.07, 40.55], [1.33, 4.6, 40.55], [5.62, 3.07, 40.55], [4.19, 4.6, 40.55], [1.23, 4.6, 38.5], [5.52, 3.07, 38.5], [4.09, 4.6, 38.5], [2.66, 3.07, 38.5], [5.42, 3.07, 36.45], [3.98, 4.6, 36.45], [2.55, 3.07, 36.45], [1.12, 4.6, 36.45], [3.88, 4.6, 34.37], [2.45, 3.07, 34.41], [1.01, 4.6, 34.41], [5.31, 3.06, 34.41], [2.35, 3.04, 32.32], [0.92, 4.61, 32.34], [5.21, 3.09, 32.32], [3.77, 4.61, 32.31], [0.8, 1.59, 30.12], [5.12, 3.07, 30.34], [3.77, 1.42, 30.41], [2.26, 3.06, 30.34], [4.71, 1.54, 50.8], [3.28, 0.0, 50.8], [1.85, 1.54, 50.8], [0.42, 0.0, 50.8], [3.18, 0.0, 48.75], [1.74, 1.54, 48.75], [0.31, 0.0, 48.75], [4.61, 1.54, 48.75], [1.64, 1.54, 46.7], [0.21, 0.0, 46.7], [4.5, 1.54, 46.7], [3.07, 0.0, 46.7], [0.11, 0.0, 44.65], [4.4, 1.54, 44.65], [2.97, 0.0, 44.65], [1.54, 1.54, 44.65], [4.3, 1.54, 42.6], [2.86, 0.0, 42.6], [1.43, 1.54, 42.6], [0.0, 0.0, 42.6], [2.76, 0.0, 40.55], [1.33, 1.54, 40.55], [5.62, 0.0, 40.55], [4.19, 1.54, 40.55], [1.23, 1.54, 38.5], [5.52, 0.0, 38.5], [4.09, 1.54, 38.5], [2.66, 0.0, 38.5], [5.42, 0.0, 36.45], [3.98, 1.54, 36.45], [2.55, 0.0, 36.45], [1.12, 1.54, 36.45], [3.87, 1.54, 34.41], [2.45, -0.0, 34.38], [1.02, 1.54, 34.37], [5.31, 0.0, 34.38], [2.32, -0.01, 32.32], [0.91, 1.53, 32.31], [5.18, 0.01, 32.32], [3.78, 1.53, 32.34], [0.91, 4.71, 30.41], [5.11, 0.0, 30.25], [3.66, 4.54, 30.12], [2.25, -0.0, 30.25]], "largest_force_eV_per_A": 0.055}, "notes_on_the_results": {"warnings": ["r²SCAN all but closes InN's gap, so its edges are less sure.", "In r²SCAN's narrower gaps the two crystals' bands overlap, so charge that passes between them may make the offsets too small."]}, "run_times": ["structure search with the learned potential PET-MAD and D3 (140 atoms): 219 s on 16 vCPUs (AMD EPYC).", "r²SCAN+rVV10 potentials and edges of a bulk crystal in our DFT code, 2 runs (4 atoms): 4 to 5 s each on 16 vCPUs (AMD EPYC).", "HSE06 band edges of a bulk crystal in our DFT code, 2 runs (4 atoms): 6 to 26 s each on 16 vCPUs (AMD EPYC, Intel Xeon).", "r²SCAN+rVV10 relaxation of a slab in our DFT code, 3 runs (52 to 140 atoms): 57 to 3,967 s each on 16 vCPUs (Intel Xeon).", "r²SCAN+rVV10 single point of a slab in our DFT code, 3 runs (52 to 140 atoms): 39 to 359 s each on 16 vCPUs (AMD EPYC, Intel Xeon)."]}